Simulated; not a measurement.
{"material": "Fd-3m ZnAl₂O₄(110) on F-43m GaN(110)", "family": "junctions of semiconductors and insulators", "design": {"substrate": "GaN F-43m", "film": "ZnAl2O4", "fit": 1}, "method": "One abrupt interface between two stoichiometric slabs in vacuum, at 0 K, with the film strained to the substrate. Indices are on the axes of each space group's standard setting. Each crystal was relaxed beforehand in r²SCAN+rVV10 in VASP. The learned potential PET-MAD ranked its faces and endings, and with D3 chose the arrangement, and but for magnetic metals and some other magnets set the film's thinning and inner displacements and each slab's far face, which DFT holds as they are. r²SCAN+rVV10 in our DFT code (PAW, 480 eV, dipole correction) relaxed up to 6 Å on each side of the interface, and the same atoms of each slab alone, for up to three pairs of endings. The values are those of the pair with the highest work of separation less the cost of its two cuts, which is the potential's less what the bare slabs gain in DFT. Band edges are those of the unstrained bulk crystals in HSE06, plus any spin–orbit shift from r²SCAN in VASP, lined up by the atoms' potentials in each slab's middle, and followed to the interface along any field there.", "check_against_measurements": {"summary": "The valence offsets were compared with published measurements on 103 pairs, whatever face was measured, and the conduction offsets on 40, many of them derived from measured gaps. They were 0.91 and 0.93 eV off (root mean square). Half of the valence offsets were within 0.38 eV, but 19 missed by over 1 eV, and the worst by 3.9 eV. Sorted afterwards, those with a face that is said to be made neutral by a partly filled plane, or with a warning of a field, did no better than predicting no change, and those with a gap of over 6 eV were about 1.2 eV off. The work and the dipole are unchecked. About a fifth of the library was added after this comparison: most of its magnets, ordered alloys and semimetals, every crystal of over 24 atoms, and those with Pr, Nd or a noble gas.", "properties": {"valence offset": {"bar": "missed, with a mean error in a change of 0.92 eV, against a bar of 0.35 and 1.76 for predicting no change", "least_change_taken_as_resolved": "0.95 eV"}, "conduction offset": {"bar": "missed, with a mean error in a change of 0.70 eV, against a bar of 0.35 and 1.42 for predicting no change", "least_change_taken_as_resolved": "0.95 eV"}}}, "known_limit": "Our DFT code often warns that a k-mesh, which is shifted off Γ, lacks the crystal's symmetry. For 107 bulk crystals with that warning, the HSE06 gaps were within 0.1 eV of VASP's. Its effect on the slabs is untested.", "warnings": ["Nothing tests how far the two crystals would react in time, or whether this interface could be grown. Other faces, endings or oxygen contents can give very different values."], "caution": "Some of these results are doubtful; see the notes after them.", "substrate": {"formula": "GaN", "space_group": "F-43m", "lattice_lengths_A": [4.497, 4.497, 4.497], "face": "(110)", "cells_in_the_ending": 1, "outer_planes_before_relaxing": "GaN, GaN at 1.6 Å", "on_the_relaxed_bare_face": "each element's outermost atom lies at a depth of 0.0 Å for N and 0.2 Å for Ga", "hse06_gap_eV": 3.0, "r2scan_rvv10_gap_without_spin_orbit_coupling_eV": 2.14, "spin_orbit_coupling_included": true, "bare_ionisation_energy_eV": 6.66, "bare_electron_affinity_eV": 3.66}, "film": {"formula": "ZnAl2O4", "space_group": "Fd-3m", "lattice_lengths_A": [8.061, 8.061, 8.061], "face": "(110)", "cells_in_the_ending": 1, "outer_planes_before_relaxing": "AlO, O at 0.3 Å, Zn₂Al₂O₄ at 1.6 Å, Al₂O₂ at 2.9 Å (the cut goes through a plane of Al₂O₂, and leaves it partly filled, with AlO)", "on_the_relaxed_bare_face": "each element's outermost atom lies at a depth of 0.0 Å for O, 0.4 Å for Al and 1.2 Å for Zn", "note": "The lattice lengths are the unstrained crystal's, and the bare levels the strained film's.", "hse06_gap_eV": 6.04, "r2scan_rvv10_gap_without_spin_orbit_coupling_eV": 4.76, "spin_orbit_coupling_included": true, "bare_ionisation_energy_eV": 7.82, "bare_electron_affinity_eV": 1.78}, "fit": "1 cell of ZnAl₂O₄(110) on 3 of GaN(110), with [1-10] along [1-1-2], in 42.9 Å² and 170 atoms; the film is strained by −3.4% and −3.4% in the plane and +2.5% along its normal", "values": {"valence_offset_eV": -1.51, "conduction_offset_eV": 1.52, "work_of_separation_J_per_m2": 1.84, "shortest_distance_across_A": 1.85, "interface_dipole_eV": -0.36, "alignment": "straddling (type I), with the lower conduction edge in GaN and the higher valence edge in GaN"}, "standard_errors": {}, "definitions": {"valence_offset_eV": "The film's valence edge less the substrate's.", "conduction_offset_eV": "The film's conduction edge less the substrate's.", "work_of_separation_J_per_m2": "The energy to part the interface into two relaxed slabs, with the film still strained.", "shortest_distance_across_A": "The shortest distance between an atom of the substrate and one of the film.", "interface_dipole_eV": "How far joining raises the film's levels against the substrate's, from where a common vacuum level puts them."}, "search": ["the learned potential PET-MAD, with D3's dispersion, relaxed 32 placings, and has a work of separation of 1.85 J/m² for this one", "GaN ends, before relaxing and in one cell of its face, in GaN, GaN at 1.6 Å", "ZnAl₂O₄ ends, before relaxing and in one cell of its face, in AlO, O at 0.3 Å, Zn₂Al₂O₄ at 1.6 Å, Al₂O₂ at 2.9 Å (the cut goes through a plane of Al₂O₂, and leaves it partly filled, with AlO)"], "other_endings": [], "bonding": "shortest distance across 1.85 Å (Al–N, the film's atom first); contacts within 1.17 times their covalent radii and 0.7 Å of both atoms' shortest: Al–N 2.3 per nm² at 1.85 Å, O–Ga 4.7 per nm² at 1.90–1.98 Å", "structure": {"cell_A": [[3.18, 4.497, 0.0], [-6.359, 4.497, 0.0], [0.0, 0.0, 53.76]], "symbols": "Ga N Ga N Ga N Ga N Ga N Ga N Ga N Ga N Ga N Ga N Ga N Ga N Ga N Ga N Ga N Ga N Ga N Ga N Ga N Ga N Ga N Ga N Ga N Ga N Ga N Ga N Ga N Ga N Ga N Ga N Ga N Ga N Ga N Ga N Ga N Ga N O Al O Zn Zn Al Al O O O O O O Al Al O O Zn Zn Al Al O O O O O O Al Al O O Zn Zn Al Al O O O O O O Al Al O O Zn Zn Al Al O O O O O O Al Al O O Zn Zn Al Al O O O O O O Al Al O O Zn Zn Al Al O O O O O O Al Al O O Zn Zn Al Al O O O O O Al O", "substrate_atoms": 72, "positions_from_the_learned_potential_A": [[-1.59, 6.96, 7.24], [-3.18, 3.36, 7.01], [-3.18, 4.51, 8.57], [-1.59, 5.61, 8.61], [-1.59, 6.75, 10.22], [-3.18, 7.88, 10.19], [-3.18, 4.5, 11.78], [-1.59, 5.62, 11.78], [-1.59, 6.74, 13.37], [-3.18, 7.87, 13.37], [-0.0, 4.5, 14.96], [-1.59, 5.62, 14.96], [-1.59, 6.74, 16.55], [-3.18, 3.37, 16.55], [-3.18, 4.5, 18.14], [-1.59, 5.62, 18.14], [-1.59, 6.75, 19.74], [-3.18, 7.87, 19.74], [-3.19, 4.51, 21.34], [-1.59, 5.63, 21.35], [-1.6, 6.77, 22.99], [-3.18, 7.88, 22.95], [-3.17, 4.56, 24.56], [-1.57, 5.59, 24.57], [1.59, 2.47, 7.24], [-3.18, 7.86, 7.01], [0.0, 0.02, 8.57], [-4.77, 5.61, 8.61], [1.59, 2.26, 10.22], [0.0, 3.38, 10.19], [0.0, 0.0, 11.78], [-4.77, 5.62, 11.78], [1.59, 2.25, 13.37], [0.0, 3.37, 13.37], [-3.18, 4.5, 14.96], [-4.77, 5.62, 14.96], [1.59, 2.25, 16.55], [-3.18, 7.87, 16.55], [0.0, 0.0, 18.14], [-4.77, 5.62, 18.14], [-4.76, 6.74, 19.73], [-0.0, 3.36, 19.7], [-6.35, 4.5, 21.33], [-4.77, 5.63, 21.31], [-4.72, 6.71, 22.96], [0.01, 3.3, 22.81], [0.04, 0.16, 24.41], [-4.73, 5.64, 24.52], [-1.59, 2.47, 7.24], [0.0, 3.36, 7.01], [0.0, 4.51, 8.57], [1.59, 5.61, 8.61], [-1.59, 2.26, 10.22], [-3.18, 3.38, 10.19], [-0.0, 4.5, 11.78], [-1.59, 1.12, 11.78], [-1.59, 2.25, 13.37], [-3.18, 3.37, 13.37], [3.18, 4.5, 14.96], [1.59, 5.62, 14.96], [-1.59, 2.25, 16.55], [-0.0, 3.37, 16.55], [-0.0, 4.5, 18.14], [-1.59, 1.12, 18.14], [-1.6, 2.25, 19.71], [-3.18, 3.38, 19.74], [-0.01, 4.5, 21.24], [1.58, 5.61, 21.28], [-1.64, 2.29, 22.83], [-3.2, 3.4, 22.93], [-0.08, 4.64, 24.09], [1.52, 5.6, 24.34], [-3.16, 2.26, 46.75], [-1.89, 1.35, 46.14], [-0.43, 0.3, 46.18], [-4.22, 2.99, 45.38], [-1.15, 4.18, 44.82], [2.24, 3.62, 44.82], [0.52, 1.18, 44.81], [-1.03, 2.32, 44.89], [-4.31, 4.83, 44.86], [0.65, 4.7, 44.89], [-2.81, 6.95, 44.86], [-0.43, 0.31, 43.53], [1.34, 2.43, 43.76], [-3.46, 5.82, 43.58], [-1.93, 1.36, 43.38], [-3.41, 2.41, 43.32], [-1.98, 4.77, 43.28], [0.57, 2.97, 42.03], [-5.88, 4.16, 41.95], [-2.73, 3.6, 42.02], [-1.12, 5.87, 42.02], [-2.74, 6.79, 42.01], [0.49, 4.88, 41.99], [-4.13, 4.82, 42.01], [-1.25, 2.41, 41.99], [-1.98, 4.78, 40.74], [-3.43, 2.43, 40.74], [-1.91, 1.35, 40.55], [-3.5, 5.85, 40.55], [1.34, 2.43, 40.36], [-0.39, 0.28, 40.36], [-4.23, 3.0, 39.09], [-1.18, 4.2, 39.09], [2.06, 3.6, 39.09], [0.47, 1.35, 39.09], [-1.15, 2.3, 39.09], [-4.26, 4.9, 39.09], [0.62, 4.81, 39.09], [-2.85, 6.89, 39.09], [-0.39, 0.28, 37.82], [1.34, 2.43, 37.82], [-3.5, 5.85, 37.63], [-1.91, 1.35, 37.63], [-3.43, 2.43, 37.44], [-1.98, 4.78, 37.44], [0.54, 3.0, 36.17], [-2.77, 8.7, 36.17], [-2.71, 3.6, 36.17], [-1.12, 5.85, 36.17], [-2.74, 6.8, 36.17], [0.51, 4.9, 36.17], [-4.15, 4.81, 36.17], [-1.26, 2.4, 36.17], [-1.98, 4.78, 34.9], [-3.43, 2.43, 34.9], [-1.91, 1.35, 34.71], [-3.5, 5.85, 34.71], [1.34, 2.43, 34.52], [-0.39, 0.28, 34.52], [-4.23, 3.0, 33.25], [-1.18, 4.2, 33.25], [2.06, 3.6, 33.25], [0.47, 1.35, 33.25], [-1.15, 2.3, 33.25], [-4.26, 4.9, 33.25], [0.62, 4.81, 33.25], [-2.85, 6.89, 33.25], [-0.39, 0.28, 31.97], [1.34, 2.43, 31.97], [-3.5, 5.85, 31.79], [-1.91, 1.35, 31.79], [-3.43, 2.43, 31.6], [-1.98, 4.78, 31.6], [0.53, 3.0, 30.33], [-5.89, 4.17, 30.38], [-2.71, 3.61, 30.32], [-1.12, 5.85, 30.31], [-2.73, 6.79, 30.33], [0.49, 4.89, 30.33], [-4.13, 4.82, 30.35], [-1.27, 2.4, 30.34], [-1.95, 4.75, 29.03], [-3.42, 2.43, 29.03], [-1.94, 1.38, 28.91], [-3.46, 5.82, 28.83], [1.32, 2.47, 28.62], [2.69, 4.77, 28.81], [-1.08, 7.5, 27.27], [-1.35, 4.25, 27.25], [2.2, 3.58, 27.54], [0.51, 1.19, 27.58], [-0.94, 2.31, 27.45], [-4.35, 4.85, 27.62], [0.52, 4.9, 27.26], [-2.83, 6.9, 27.51], [2.84, 4.65, 26.28], [-1.9, 1.62, 26.09], [-2.75, 3.26, 26.0]], "relaxed_positions_A": [[-1.59, 6.96, 7.24], [-3.18, 3.36, 7.01], [-3.18, 4.51, 8.57], [-1.59, 5.61, 8.61], [-1.59, 6.75, 10.22], [-3.18, 7.88, 10.19], [-3.18, 4.5, 11.78], [-1.59, 5.62, 11.78], [-1.59, 6.74, 13.37], [-3.18, 7.87, 13.37], [0.0, 4.5, 14.96], [-1.59, 5.62, 14.96], [-1.59, 6.74, 16.55], [-3.18, 3.37, 16.55], [-3.18, 4.5, 18.14], [-1.59, 5.62, 18.14], [-1.59, 6.75, 19.75], [-3.18, 7.87, 19.74], [-3.19, 4.51, 21.34], [-1.59, 5.63, 21.35], [-1.6, 6.77, 23.0], [-3.18, 7.88, 22.95], [-3.18, 4.57, 24.57], [-1.57, 5.6, 24.57], [1.59, 2.47, 7.24], [-3.18, 7.86, 7.01], [0.0, 0.02, 8.57], [-4.77, 5.61, 8.61], [1.59, 2.26, 10.22], [0.0, 3.38, 10.19], [0.0, 0.0, 11.78], [-4.77, 5.62, 11.78], [1.59, 2.25, 13.37], [0.0, 3.37, 13.37], [-3.18, 4.5, 14.96], [-4.77, 5.62, 14.96], [1.59, 2.25, 16.55], [-3.18, 7.87, 16.55], [0.0, 0.0, 18.14], [-4.77, 5.62, 18.14], [-4.76, 6.74, 19.73], [-0.0, 3.36, 19.7], [-6.35, 4.5, 21.33], [-4.77, 5.63, 21.31], [-4.73, 6.71, 22.96], [0.0, 3.3, 22.82], [0.04, 0.16, 24.41], [-4.74, 5.65, 24.53], [-1.59, 2.47, 7.24], [0.0, 3.36, 7.01], [0.0, 4.51, 8.57], [1.59, 5.61, 8.61], [-1.59, 2.26, 10.22], [-3.18, 3.38, 10.19], [0.0, 4.5, 11.78], [-1.59, 1.12, 11.78], [-1.59, 2.25, 13.37], [-3.18, 3.37, 13.37], [3.18, 4.5, 14.96], [1.59, 5.62, 14.96], [-1.59, 2.25, 16.55], [0.0, 3.37, 16.55], [0.0, 4.5, 18.14], [-1.59, 1.12, 18.14], [-1.6, 2.25, 19.71], [-3.18, 3.38, 19.74], [-0.01, 4.5, 21.24], [1.58, 5.61, 21.28], [-1.65, 2.29, 22.83], [-3.2, 3.41, 22.93], [-0.09, 4.64, 24.1], [1.51, 5.61, 24.34], [-3.15, 2.26, 46.77], [-1.89, 1.34, 46.15], [-0.42, 0.3, 46.19], [-4.22, 2.99, 45.39], [-1.15, 4.18, 44.84], [2.24, 3.62, 44.83], [0.52, 1.18, 44.83], [-1.02, 2.32, 44.9], [-4.31, 4.83, 44.87], [0.65, 4.7, 44.91], [-2.81, 6.95, 44.88], [-0.43, 0.3, 43.55], [1.34, 2.43, 43.77], [-3.45, 5.82, 43.59], [-1.92, 1.36, 43.39], [-3.4, 2.41, 43.33], [-1.97, 4.77, 43.3], [0.57, 2.97, 42.04], [-5.88, 4.16, 41.97], [-2.72, 3.6, 42.04], [-1.12, 5.87, 42.04], [-2.74, 6.79, 42.03], [0.5, 4.88, 42.0], [-4.13, 4.82, 42.02], [-1.25, 2.41, 42.0], [-1.98, 4.78, 40.75], [-3.43, 2.42, 40.75], [-1.91, 1.35, 40.57], [-3.5, 5.85, 40.57], [1.34, 2.42, 40.38], [-0.39, 0.28, 40.38], [-4.23, 3.0, 39.1], [-1.18, 4.2, 39.1], [2.07, 3.6, 39.1], [0.48, 1.35, 39.1], [-1.14, 2.3, 39.11], [-4.26, 4.9, 39.1], [0.62, 4.81, 39.1], [-2.85, 6.89, 39.1], [-0.39, 0.28, 37.83], [1.34, 2.42, 37.83], [-3.5, 5.85, 37.64], [-1.91, 1.35, 37.64], [-3.42, 2.42, 37.46], [-1.98, 4.78, 37.46], [0.54, 3.0, 36.18], [-2.76, 8.7, 36.18], [-2.7, 3.6, 36.18], [-1.11, 5.85, 36.18], [-2.73, 6.8, 36.18], [0.51, 4.9, 36.18], [-4.15, 4.81, 36.18], [-1.26, 2.39, 36.18], [-1.98, 4.78, 34.91], [-3.43, 2.42, 34.91], [-1.91, 1.35, 34.72], [-3.5, 5.85, 34.72], [1.34, 2.42, 34.53], [-0.39, 0.28, 34.53], [-4.23, 3.0, 33.26], [-1.18, 4.2, 33.26], [2.07, 3.6, 33.26], [0.48, 1.35, 33.26], [-1.14, 2.3, 33.26], [-4.26, 4.9, 33.26], [0.62, 4.81, 33.26], [-2.85, 6.89, 33.26], [-0.39, 0.28, 31.99], [1.34, 2.42, 31.99], [-3.5, 5.85, 31.8], [-1.91, 1.35, 31.8], [-3.42, 2.42, 31.61], [-1.98, 4.78, 31.61], [0.54, 3.0, 30.34], [-5.9, 4.17, 30.39], [-2.7, 3.6, 30.33], [-1.11, 5.85, 30.32], [-2.73, 6.79, 30.34], [0.49, 4.89, 30.34], [-4.13, 4.82, 30.36], [-1.26, 2.4, 30.35], [-1.95, 4.75, 29.04], [-3.41, 2.43, 29.04], [-1.94, 1.37, 28.91], [-3.45, 5.81, 28.84], [1.32, 2.46, 28.63], [2.7, 4.77, 28.81], [-1.07, 7.49, 27.28], [-1.35, 4.26, 27.25], [2.21, 3.57, 27.55], [0.52, 1.19, 27.57], [-0.93, 2.31, 27.44], [-4.34, 4.84, 27.62], [0.53, 4.9, 27.27], [-2.82, 6.89, 27.52], [2.84, 4.63, 26.28], [-1.91, 1.62, 26.1], [-2.75, 3.27, 25.99]], "largest_force_eV_per_A": 0.021}, "notes_on_the_results": {"warnings": ["ZnAl₂O₄'s bare levels, and so the dipole, are those of its partly filled plane, and may be far from a real surface's. So may the line-up, where the crystals hardly bond."]}, "run_times": ["structure search with the learned potential PET-MAD and D3 (170 atoms): 416 s on 16 vCPUs (AMD EPYC).", "r²SCAN+rVV10 potentials and edges of a bulk crystal in our DFT code, 2 runs (2 to 14 atoms): 6 to 7 s each on 16 vCPUs (AMD EPYC).", "HSE06 band edges of a bulk crystal in our DFT code, 2 runs (2 to 14 atoms): 4 to 9 s each on 16 vCPUs (AMD EPYC).", "r²SCAN+rVV10 relaxation of a slab in our DFT code, 3 runs (72 to 170 atoms): 34 to 147 s each on 16 vCPUs (AMD EPYC, Intel Xeon).", "r²SCAN+rVV10 single point of a slab in our DFT code, 3 runs (72 to 170 atoms): 36 to 139 s each on 16 vCPUs (AMD EPYC, Intel Xeon)."]}